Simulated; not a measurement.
{"formula": "Ba3Ga10GeO20", "space_group": "C2/m", "property": "band gap", "method": {"name": "HSE06, without phonons or spin–orbit coupling, but for the values that name the coupling", "program": "dft", "known_error": "In our tests on crystals other than halides to which it gave 4 to 6 eV, HSE06 missed 14 measured band gaps by 0.4 eV on average, nearly always too narrow, and 28 edges of absorption by as much, either way."}, "notes": ["Coordinates of k are in the reciprocal axes of the conventional cell."], "values": {"band_gap_eV": 4.71, "gap_type": "indirect", "valence_top_at": "zone-boundary point k = (1, 0, −0.5)", "conduction_bottom_at": "Γ", "least_direct_gap_eV": 4.77, "least_direct_gap_at": "Γ", "band_gap_with_spin_orbit_eV": 4.71}, "structure": {"cell": {"a": 15.949, "b": 11.693, "c": 5.088, "beta": 107.54}, "sites": [["Ba", "2a", 0, 0, 0], ["Ba", "4i", 0.281, 0, 0.2581], ["Ga", "4h", 0, 0.367, 0.5], ["Ga", "8j", 0.1371, 0.289, 0.1662], ["Ga", "8j", 0.1458, 0.1382, 0.6607], ["Ge", "2b", 0, 0.5, 0], ["O", "4i", 0.098, 0, 0.5259], ["O", "4i", 0.4375, 0, 0.625], ["O", "8j", 0.0696, 0.3851, 0.8954], ["O", "8j", 0.0843, 0.2567, 0.4394], ["O", "8j", 0.1408, 0.1473, 0.0165], ["O", "8j", 0.2388, 0.3653, 0.3264]], "relaxed_in": "r²SCAN", "starting_structure": "a guess, made by putting other elements into another crystal's structure, and relaxing or resizing it with learned potentials"}, "ground_state": {"method": "r²SCAN", "program": "dft", "energy_above_hull_meV_per_atom": 0, "band_gap_eV": 3.6, "magnetic_order": "none"}, "notes_on_the_results": {"notes": ["Spin–orbit coupling doesn't change the gap in r²SCAN on this structure, and so is taken not to change HSE06's."]}, "run_times": {"this_property": ["HSE06 single point with band energies (34 atoms, 12 k-points, bands at 3 k-points): 26 s on 16 vCPUs (AMD EPYC).", "r²SCAN+SOC single point with band energies (34 atoms, 24 k-points, with a search for the band edges over many further k-points): 33 s on 16 vCPUs (AMD EPYC).", "Together these used 16 vCPU-minutes.", "Of these, the runs added for a study of the band edges with spin–orbit coupling (methods run: r²SCAN+SOC) used 8.8 vCPU-minutes.", "A calculation may also rest on runs that weren't added for it."]}}